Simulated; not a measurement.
{"formula": "NaGd(NH2)4", "space_group": "C2/c", "property": "altermagnetism and spin splitting", "method": {"name": "r²SCAN", "program": "dft", "known_error": "Its classing of a given order agreed with a second analysis for all 137 antiferromagnets in our tests, so it is as sure as the calculated order and structure."}, "notes": ["These values belong to the calculated collinear order, which may well not be the real one, and another order would have others.", "The remaining notes are on the crystal's structure and ground state.", "The gap in r²SCAN is typically 20 to 30% too narrow, by our tests.", "r²SCAN can choose the wrong magnetic order, or give one to a crystal that really has none."], "structure": {"cell": {"a": 7.074, "b": 15.549, "c": 6.017, "beta": 123.45}, "sites": [["Na", "4e", 0, 0.0446, 0.25], ["Gd", "4e", 0, 0.816, 0.25], ["N", "8f", 0.2331, 0.0755, 0.7394], ["N", "8f", 0.2477, 0.3052, 0.7679], ["H", "8f", 0.1286, 0.3507, 0.6547], ["H", "8f", 0.1598, 0.4537, 0.0813], ["H", "8f", 0.1615, 0.4069, 0.3183], ["H", "8f", 0.1898, 0.2137, 0.3415]], "relaxed_in": "r²SCAN", "starting_structure": "a guess, made by putting other elements into another crystal's structure, and relaxing or resizing it with learned potentials"}, "values": {"is_altermagnet": false, "largest_spin_moment_within_a_sphere_μB": 6.89}, "ground_state": {"method": "r²SCAN", "program": "dft", "energy_above_hull_meV_per_atom": 0, "magnetic_order": "antiferromagnetic"}, "notes_on_the_results": {"notes": ["In the calculated order, spins are opposed in all of the Gd–Gd pairs at 3.75 Å. The real crystal's pattern can be another.", "It isn't an altermagnet, since an inversion takes one spin's atoms to the other's, which makes the two spins' bands the same at every k-point. None of the orders that were searched is one."]}}